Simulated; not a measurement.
{"formula": "Ba2C2At", "space_group": "C2/c", "property": "relaxed structure and formation energy", "method": {"name": "r²SCAN+rVV10", "program": "our DFT code", "known_error": "On compounds with a large volume per atom in our tests, it missed measured formation enthalpies by 0.06 eV per atom and volumes by 1.7% on average."}, "notes": ["A learned potential took the relaxation's first steps, and DFT finished it. No distortion of lower symmetry was looked for, except any that an order of spins or orbitals brings, so the crystal may be unstable against one.", "The values with spin–orbit coupling rest on a further run, with no atom moved. All the others leave it out. In our tests on six compounds, our DFT code and VASP differed by 0.01 eV per atom on average in the coupling's effect on the formation energy.", "The hull is built from a list of measured and predicted phases of these elements, in the same method. Most of those were relaxed by a learned potential and then loosely by DFT, which in a few left the potential's cell as it was.", "The states at the Fermi level are averaged over about 0.1 eV.", "Nearly all the compounds of At from which the hull is built are copies of like elements' compounds, so a missing competing phase is likelier than usual.", "Spin–orbit coupling, left out unless a result names it, is strong in At. In our r²SCAN tests it raised four astatides' formation energies by 0.2 eV per At atom, lowered KAtF₄'s by as much, and narrowed the astatides' gaps by up to 0.9 eV.", "Astatine has no stable isotope, so this crystal is radioactive."], "structure": {"cell": {"a": 16.919, "b": 4.71, "c": 7.884, "beta": 100.9}, "sites": [["Ba", "8f", 0.1526, 0.1904, 0.1448], ["C", "8f", 0.231, 0.3524, 0.5271], ["At", "4e", 0, 0.7006, 0.25]], "relaxed_in": "r²SCAN+rVV10", "before_relaxation": {"source": "a guess, made by putting other elements into another crystal's structure, with its cell estimated from like compounds, by learned potentials and a fit to DFT's volumes", "space_group": "P-1", "cell": {"a": 4.808, "b": 7.995, "c": 8.853, "alpha": 78.89, "beta": 74.68, "gamma": 89.3}, "sites": [["Ba", "2i", 0.0395, 0.3527, 0.3082], ["Ba", "2i", 0.3507, 0.1462, 0.6924], ["C", "2i", 0.1205, 0.9777, 0.4587], ["C", "2i", 0.421, 0.4768, 0.4592], ["At", "2i", 0.2958, 0.7493, 0.0003]]}}, "values": {"formation_energy_eV_per_atom": -0.7, "energy_above_hull_meV_per_atom": 0, "band_gap_eV": 0.0, "states_at_fermi_level_per_eV_per_atom": 0.54, "unenhanced_sommerfeld_coefficient_mJ_per_K2_per_mol_of_atoms": 1.26, "density_g_per_cm3": 5.48, "volume_Å3_per_atom": 30.85, "magnetic_order": "none", "formation_energy_with_spin_orbit_eV_per_atom": -0.656, "band_gap_with_spin_orbit_eV": 0.0, "states_at_fermi_level_with_spin_orbit_per_eV_per_atom": 0.54, "dimensions_of_bonding": 3, "is_polar": false, "nearest_neighbours_Å": {"C–C": 1.28, "Ba–C": 2.78, "Ba–At": 3.67}, "neighbours": {"Ba": "5 C at 2.78 to 3.15 Å and 3 At (1 at 3.67, 1 at 3.69 and 1 at 3.73 Å)", "C": "1 C at 1.28 Å and 5 Ba at 2.78 to 3.15 Å", "At": "6 Ba (2 at 3.67, 2 at 3.69 and 2 at 3.73 Å)"}, "lowest_mixture_of_other_formulas": [{"formula": "Ba2C3", "space_group": "C2/m", "share_of_atoms": 0.667, "formation_energy_eV_per_atom": -0.144, "structure_is_from": "our own calculations"}, {"formula": "BaAt2", "space_group": "Pnma", "share_of_atoms": 0.3, "formation_energy_eV_per_atom": -1.819, "structure_is_by_analogy": true}, {"formula": "Ba", "share_of_atoms": 0.033}], "energy_above_that_mixture_meV_per_atom": -58}, "notes_on_the_results": {"notes": ["The crystal's relaxation began in space group P-1 with 10 atoms in the primitive cell, and ended within 0.03 Å of the higher symmetry of space group C2/c.", "Through its 5 C, Ba shares faces with 2 Ba, edges with 5 Ba, and corners with 4 Ba (Ba–C–Ba 106 to 111°). That count leaves out At.", "The formation energy is relative to bcc Ba, graphite and solid At₂ (a calculated form, as the solid has never been made).", "No other structure of this formula was found to lie lower.", "No moments survive from a start with parallel spins."]}, "run_times": {"relaxation_and_ground_state": ["The learned potential PET-MAD, first guess at the structure, which DFT may not use (10 atoms): 13 s on 4 vCPUs (AMD EPYC).", "Our DFT code, r²SCAN+rVV10 single point, 3 runs (10 atoms): from 17 s (128 k-points, spin-polarised, light settings) to 18 s (36 k-points, spin-polarised) on 16 vCPUs, summing to 52 s.", "Our DFT code, r²SCAN+rVV10 relaxation, 2 runs (10 atoms): 58 s (320 k-points, 4 steps) and 4.2 min (128 k-points, 20 steps) on 16 vCPUs.", "Our DFT code, r²SCAN+rVV10 single point with band energies (10 atoms, 168 k-points, bands at 394 k-points): 1.7 min on 16 vCPUs (Intel Xeon).", "Our DFT code, r²SCAN+rVV10 single point with density of states (10 atoms, 72 k-points, 576-point k-mesh for the density of states): 50 s on 16 vCPUs (Intel Xeon).", "Our DFT code, r²SCAN+rVV10+SOC single point with density of states (10 atoms, 72 k-points, 576-point k-mesh for the density of states): 7.7 min on 16 vCPUs (Intel Xeon).", "Together these used 4.4 vCPU-hours."]}}